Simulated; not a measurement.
{"material": "amorphous Si₆₈La₂₆Ti₆ oxynitride with 33% N", "family": "silicate, aluminate and oxynitride glasses", "design": {"Al": 0, "Mg": 0, "Sr": 0, "La": 26, "Y": 0, "Sc": 0, "Ta": 0, "Ti": 6, "nitrogen": 33}, "nominal_atomic_percent": {"Si": 26.1, "La": 9.98, "Ti": 2.3, "O": 41.28, "N": 20.33}, "method": "One small cell of this glass, which a learned potential quenched from the melt. r²SCAN in the DFT code relaxed the atoms without spin, in a cell whose volume the potential had set, and HSE06 was run on the result. A gap lies between a cell's highest filled and lowest empty levels at Γ, so tail and defect states count. The formation energy is from the elements' crystals and O₂ and N₂ molecules, with no correction. The quench is many orders of magnitude faster than any real melt's, and the glass has no hydrogen or pores, so a deposited film may be denser or lighter. This composition may crystallise, unmix or lose nitrogen when it is really melted.", "check_against_measurements": "None of these values has been checked against measurements.", "atoms_in_the_cell": {"La": 8, "N": 16, "O": 34, "Si": 21, "Ti": 2}, "shows_crystalline_order": false, "formation_energy_ev_per_atom": -2.495, "r2scan_gap_ev": 1.919, "hse06_gap_ev": 3.086, "relaxation": {"converged": true, "steps": 7, "energy_change_ev": -0.185, "largest_force_left_ev_per_angstrom": 0.039}, "structure_from_the_learned_potential": {"cubic_cell_side_angstrom": 10.363, "positions_angstrom": {"La": [[8.196, 8.259, 8.291], [3.454, 1.072, 2.053], [5.239, 8.655, 5.652], [3.206, 2.061, 5.645], [10.064, 6.042, 5.055], [3.262, 5.072, 3.481], [5.585, 1.107, 9.479], [0.671, 5.24, 10.018]], "N": [[9.579, 3.457, 3.369], [4.433, 7.337, 9.822], [3.821, 9.154, 7.509], [1.863, 8.951, 8.985], [9.945, 10.04, 0.092], [7.272, 1.896, 3.887], [6.703, 4.456, 6.714], [9.001, 3.116, 6.109], [3.861, 4.489, 6.134], [6.911, 4.094, 2.188], [6.058, 7.012, 7.635], [5.917, 7.024, 1.961], [6.618, 5.417, 10.161], [2.185, 1.219, 7.638], [9.34, 0.648, 4.569], [1.397, 9.661, 5.905]], "O": [[7.291, 2.689, 8.589], [8.977, 4.422, 8.599], [6.488, 6.748, 4.934], [1.34, 5.137, 6.245], [4.462, 9.496, 1.182], [1.352, 4.219, 1.678], [4.959, 2.346, 7.352], [0.718, 2.26, 9.657], [2.211, 3.878, 8.41], [9.241, 9.693, 7.001], [8.763, 2.241, 0.351], [8.231, 0.319, 2.028], [2.662, 6.466, 8.058], [8.477, 5.99, 3.194], [1.044, 7.804, 0.956], [3.286, 7.82, 4.834], [9.679, 8.329, 4.732], [8.398, 8.196, 1.605], [1.939, 2.783, 3.726], [4.433, 4.79, 1.581], [1.264, 6.507, 3.285], [10.005, 7.437, 9.37], [4.68, 2.772, 3.567], [8.46, 6.486, 6.68], [3.324, 1.852, 10.063], [4.733, 4.777, 8.555], [9.137, 4.785, 0.95], [7.032, 9.321, 3.901], [1.767, 9.192, 3.117], [7.258, 9.747, 10.027], [5.683, 1.756, 1.461], [3.311, 7.295, 2.012], [3.637, 0.001, 4.463], [0.653, 1.632, 1.764]], "Si": [[5.921, 5.332, 1.376], [8.078, 3.594, 7.377], [3.283, 7.934, 8.617], [2.456, 9.199, 4.638], [8.548, 4.521, 2.467], [8.833, 2.361, 4.657], [4.588, 7.879, 1.116], [8.39, 9.632, 0.837], [6.135, 2.628, 2.802], [5.128, 3.96, 7.17], [5.504, 6.154, 9.041], [0.543, 8.657, 9.999], [6.894, 6.121, 6.415], [2.624, 5.033, 7.193], [10.16, 1.414, 0.35], [0.75, 3.056, 2.636], [2.221, 9.914, 7.515], [1.778, 7.718, 2.382], [2.199, 2.254, 8.933], [7.927, 0.327, 3.613], [9.984, 9.702, 5.552]], "Ti": [[7.939, 3.868, 10.049], [7.386, 7.556, 3.029]]}}, "structure_relaxed_by_dft": {"cubic_cell_side_angstrom": 10.363, "positions_angstrom": {"La": [[8.222, 8.199, 8.297], [3.46, 1.093, 2.107], [5.257, 8.654, 5.657], [3.084, 2.081, 5.7], [10.091, 6.043, 5.056], [3.327, 5.09, 3.53], [5.554, 1.13, 9.495], [0.711, 5.23, 10.029]], "N": [[9.568, 3.45, 3.358], [4.434, 7.321, 9.824], [3.802, 9.138, 7.5], [1.874, 8.951, 9.011], [9.94, 10.046, 0.075], [7.259, 1.878, 3.889], [6.687, 4.438, 6.673], [9.016, 3.089, 6.118], [3.842, 4.484, 6.137], [6.912, 4.109, 2.216], [6.059, 6.991, 7.622], [5.924, 7.017, 1.937], [6.581, 5.364, 10.15], [2.195, 1.205, 7.701], [9.333, 0.641, 4.554], [1.375, 9.672, 5.942]], "O": [[7.263, 2.726, 8.592], [8.937, 4.447, 8.577], [6.462, 6.752, 4.927], [1.327, 5.091, 6.286], [4.503, 9.513, 1.152], [1.342, 4.205, 1.648], [4.928, 2.335, 7.354], [0.721, 2.277, 9.674], [2.231, 3.874, 8.447], [9.154, 9.65, 6.941], [8.761, 2.249, 0.317], [8.219, 0.358, 1.986], [2.649, 6.468, 8.069], [8.488, 6.005, 3.169], [1.088, 7.834, 0.995], [3.293, 7.834, 4.876], [9.721, 8.318, 4.688], [8.361, 8.227, 1.552], [1.924, 2.778, 3.698], [4.419, 4.802, 1.583], [1.338, 6.491, 3.3], [10.055, 7.415, 9.412], [4.678, 2.786, 3.564], [8.455, 6.474, 6.645], [3.329, 1.887, 10.116], [4.721, 4.759, 8.54], [9.151, 4.796, 0.931], [7.063, 9.299, 3.837], [1.796, 9.191, 3.163], [7.252, 9.77, 9.981], [5.697, 1.776, 1.46], [3.359, 7.326, 2.036], [3.63, 0.029, 4.516], [0.634, 1.623, 1.766]], "Si": [[5.917, 5.309, 1.372], [8.054, 3.582, 7.342], [3.284, 7.933, 8.625], [2.464, 9.215, 4.687], [8.564, 4.533, 2.447], [8.824, 2.344, 4.661], [4.608, 7.901, 1.105], [8.364, 9.668, 0.797], [6.134, 2.638, 2.81], [5.118, 3.944, 7.152], [5.492, 6.138, 9.017], [0.56, 8.659, 10.037], [6.891, 6.111, 6.389], [2.625, 5.034, 7.211], [10.151, 1.424, 0.346], [0.736, 3.054, 2.619], [2.214, 9.906, 7.544], [1.827, 7.729, 2.423], [2.209, 2.258, 8.979], [7.938, 0.322, 3.577], [9.97, 9.676, 5.535]], "Ti": [[7.945, 3.866, 10.013], [7.402, 7.556, 2.985]]}}, "run_times": ["a learned potential's quench at 7 K/ps in LAMMPS, 4 melts to a run, 4 runs (399 to 401 atoms): 4,222 to 4,498 s each on 4 vCPUs (AMD EPYC).", "a learned potential's quench of 6 small cells in LAMMPS (78 atoms): 209 s on 4 vCPUs (AMD EPYC).", "r²SCAN relaxation, 6 runs (78 to 81 atoms): 43 to 143 s each on 16 vCPUs (AMD EPYC, Intel Xeon).", "r²SCAN single point, 6 runs (78 to 81 atoms): 8 to 19 s each on 16 vCPUs (AMD EPYC, Intel Xeon).", "HSE06 single point, 6 runs (78 to 81 atoms): 13 to 33 s each on 16 vCPUs (AMD EPYC, Intel Xeon)."]}